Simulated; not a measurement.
{"property": "wetting of a surface by a metal: the energies of its first pseudomorphic layers", "metal": "Ir", "substrate": "Pd(110)", "series": ["Whole layers on Pd(110), by the metal", "Whole layers of Ir, by the substrate"], "slab": "The slab was cut from the bulk crystal, and its lowest 3 atoms are held. Its cell has 11 atoms.", "method": "Plane-wave PAW DFT, with a dipole correction, a 17×12 k-mesh shifted off Γ and 0.15 eV of Gaussian smearing, from which the energies are extrapolated to none. r²SCAN+rVV10 (cutoff 570 eV) chose the structures. PBEsol (420 eV), rev-vdW-DF2 (420 eV) and RPBE (420 eV) relaxed those again wherever they give a value, with no wider search. Each of these has its own lattice constant. In the DFT code each final energy had a search for lower electronic states with collinear spins, which doesn't try every magnetic order. There is no spin–orbit, zero-point or thermal term, and no vibrations were calculated. The free atom is in each method's lowest state, which needn't be the real atom's.", "search": "Each layer has one atom in the face's smallest cell. It was relaxed from each deep hollow of the best stack so far. The stacks of two and three were also built whole on the clean slab, with each layer in either of its two deepest places, and relaxed. Each method then relaxed the best again from a shifted start with no symmetry, while the other places may be saddles. The buried layer began as the first, with its atom and the substrate's top one swapped. The face's smallest cell allows nothing with a longer period, such as a slightly denser or looser layer, a dislocation, a ripple, or an alloy or antiferromagnetic order within a layer, any of which could lie lower. The clean face is unreconstructed too, which favours wetting where the real one reconstructs.", "definitions": "A layer's energy is the best stack's with it less the best without it, for each atom, over the unstrained bulk metal. If the first is negative, a whole layer is lower than large islands on this bare surface, so the metal wets it in equilibrium. If it's positive, this pseudomorphic layer alone doesn't wet.", "known_errors": "This method missed our own mark against measurements. In r²SCAN+rVV10 the first layer's sign gave the observed growth in 29 of 35 pairs, and wrongly said 'wets' in 1 and 'does not wet' in 5, while guessing that metals alone are wetted gets 29. Most of the latter misses are cobalt's. Real growth needn't be in equilibrium, and no nitride or carbide was among those pairs. On twelve of their own faces, metals' layers, which should be zero, were within 0.04 eV of it (about 1% of their cohesive energies). The smallest cell can hold a layer that isn't stable. ", "doubts": ["Some of these results are doubtful; see the notes after them."], "layers'_energies_over_the_bulk_metal_eV": {"layer 1": {"r²SCAN+rVV10": 1.15, "PBEsol": 1.09, "rev-vdW-DF2": 1.06, "RPBE": 1.11}, "layer 2": {"r²SCAN+rVV10": -0.25, "PBEsol": -0.29, "rev-vdW-DF2": -0.27, "RPBE": -0.24}, "layer 3": {"r²SCAN+rVV10": 0.27, "PBEsol": 0.2, "rev-vdW-DF2": 0.22, "RPBE": 0.27}}, "agreement_on_the_sign": {"layer 1": "all 4 methods agree", "layer 2": "all 4 methods agree", "layer 3": "all 4 methods agree"}, "first_layer's_change_of_the_surface_energy_J_per_m2": {"r²SCAN+rVV10": 1.72, "PBEsol": 1.64, "rev-vdW-DF2": 1.57, "RPBE": 1.59}, "first_layer's_binding_against_free_atoms_eV": {"r²SCAN+rVV10": 6.43, "PBEsol": 7.29, "rev-vdW-DF2": 6.65, "RPBE": 5.41}, "first_layer_buried_under_the_substrate's_top_layer_over_lying_on_it_eV": {"r²SCAN+rVV10": -0.6, "PBEsol": -0.68, "rev-vdW-DF2": -0.63, "RPBE": -0.59}, "free_atom's_unpaired_electrons": {"r²SCAN+rVV10": 3.0, "PBEsol": 3.0, "rev-vdW-DF2": 3.0, "RPBE": 3.0}, "bulk_metal_cohesive_energy_eV": {"r²SCAN+rVV10": 7.58, "PBEsol": 8.38, "rev-vdW-DF2": 7.71, "RPBE": 6.53}, "in_r²SCAN+rVV10": {"surface_cell_ang": [[2.751, 0.0], [0.0, 3.89]], "bulk_metal": "fcc, with a = 3.834 Å", "principal_strains_of_the_layers_percent": {"against its own fcc (110)": [1.5, 1.5]}, "clean_slab": {"work_function_eV": 4.79}, "with 1 layer": {"neighbours_beneath_from_the_first_layer_up": ["1 Pd at 2.61 Å and 4 Pd at 2.62 Å, and straight above Pd at a depth of 2.61 Å"], "bader_charges_from_the_first_layer_up_e": [-0.03], "Hirshfeld_moments_from_the_first_layer_up_muB": [1.44], "top_layer's_d_band_centre_within_-10_to_8_eV_of_the_Fermi_level_eV": -1.9, "work_function_eV": 5.02, "atoms_ang": ["Pd 0.000 0.000 2.000", "Pd 1.376 1.945 3.376", "Pd 0.000 0.000 4.751", "Pd 1.376 1.945 6.138", "Pd 0.000 0.000 7.508", "Pd 1.376 1.945 8.888", "Pd 0.000 0.000 10.269", "Pd 1.376 1.945 11.654", "Pd 0.000 0.000 13.024", "Pd 1.376 1.945 14.399", "Pd 0.000 0.000 15.921", "Ir 1.376 1.945 17.012"]}, "with 2 layers": {"neighbours_beneath_from_the_first_layer_up": ["4 Pd at 2.89 Å and 1 Pd at 2.96 Å, and straight above Pd at a depth of 2.96 Å", "4 Ir at 2.57 Å and 1 Pd at 2.60 Å, and straight above Pd at a depth of 2.60 Å"], "bader_charges_from_the_first_layer_up_e": [-0.02, 0.0], "Hirshfeld_moments_from_the_first_layer_up_muB": [0.09, 0.31], "top_layer's_d_band_centre_within_-10_to_8_eV_of_the_Fermi_level_eV": -2.32, "work_function_eV": 5.25, "atoms_ang": ["Pd 0.000 0.000 2.000", "Pd 1.376 1.945 3.376", "Pd 0.000 0.000 4.751", "Pd 1.375 1.945 6.143", "Pd -0.001 0.000 7.507", "Pd 1.374 1.945 8.894", "Pd -0.002 0.000 10.271", "Pd 1.373 1.945 11.648", "Pd -0.003 0.000 13.027", "Pd 1.371 1.945 14.415", "Pd -0.004 0.000 15.740", "Ir 1.370 1.945 17.372", "Ir 2.745 3.890 18.341"]}, "with 3 layers": {"neighbours_beneath_from_the_first_layer_up": ["1 Pd at 2.72 Å and 4 Pd at 2.75 Å, and straight above Pd at a depth of 2.72 Å", "1 Pd at 2.74 Å and 4 Ir at 2.75 Å, and straight above Pd at a depth of 2.74 Å", "1 Ir at 2.54 Å and 4 Ir at 2.65 Å, and straight above Ir at a depth of 2.54 Å"], "bader_charges_from_the_first_layer_up_e": [0.01, 0.06, -0.05], "Hirshfeld_moments_from_the_first_layer_up_muB": [0.05, 0.03, 0.02], "top_layer's_d_band_centre_within_-10_to_8_eV_of_the_Fermi_level_eV": -2.18, "work_function_eV": 4.8, "atoms_ang": ["Pd 0.000 0.000 2.000", "Pd 1.376 1.945 3.376", "Pd 0.000 0.000 4.751", "Pd 1.374 1.945 6.141", "Pd -0.004 0.000 7.509", "Pd 1.370 1.945 8.890", "Pd -0.006 0.000 10.272", "Pd 1.368 1.945 11.652", "Pd -0.008 0.000 13.020", "Pd 1.366 1.945 14.427", "Pd -0.009 0.000 15.777", "Ir 1.366 1.945 17.142", "Ir 2.742 3.890 18.516", "Ir 4.118 5.836 19.684"]}, "with the buried layer": {"top_atoms_ang": ["Pd 0.000 0.000 13.029", "Pd 1.376 1.945 14.392", "Ir 0.000 0.000 15.782", "Pd 1.376 1.945 17.035"]}}, "notes_on_the_results": {"doubts": ["The program questioned the state or energy of the stack of 3 in r²SCAN+rVV10 (unconfirmed_state), the stack of 3 in RPBE (unconfirmed_state), the buried layer in r²SCAN+rVV10 (unconfirmed_state), the buried layer in RPBE (unconfirmed_state), the clean slab in r²SCAN+rVV10 (unconfirmed_state) and the clean slab in RPBE (unconfirmed_state).", "The clean slab is magnetic in r²SCAN+rVV10 and RPBE, which may be an artefact, and the energies there include whatever of that magnetism the metal quenches."]}, "run_times": ["r²SCAN+rVV10 relaxation of a bulk metal in the DFT code, 2 runs (1 atoms): 9 to 12 s each on 8 vCPUs (AMD EPYC).", "r²SCAN+rVV10 relaxation of a clean slab (11 atoms): 249 s on 16 vCPUs (AMD EPYC).", "r²SCAN+rVV10 relaxation of whole layers, with the search for lower states, in the DFT code, 17 runs (12 to 14 atoms): 418 to 5,108 s each on 8 vCPUs (AMD EPYC, Intel Xeon).", "r²SCAN+rVV10 relaxation of whole layers from a shifted start, with no symmetry, in the DFT code, 5 runs (12 to 14 atoms): 198 to 369 s each on 8 vCPUs (AMD EPYC).", "PBEsol relaxation of a bulk metal in the DFT code, 2 runs (1 atoms): 7 to 8 s each on 8 vCPUs (AMD EPYC).", "PBEsol relaxation of a clean slab (11 atoms): 46 s on 16 vCPUs (AMD EPYC).", "PBEsol relaxation of whole layers, with the search for lower states, in the DFT code, 4 runs (12 to 14 atoms): 119 to 142 s each on 8 vCPUs (AMD EPYC).", "PBEsol relaxation of whole layers from a shifted start, with no symmetry, in the DFT code, 4 runs (12 to 14 atoms): 46 to 68 s each on 8 vCPUs (AMD EPYC).", "rev-vdW-DF2 relaxation of a bulk metal in the DFT code, 2 runs (1 atoms): 7 to 9 s each on 8 vCPUs (AMD EPYC).", "rev-vdW-DF2 relaxation of a clean slab (11 atoms): 37 s on 16 vCPUs (AMD EPYC).", "rev-vdW-DF2 relaxation of whole layers, with the search for lower states, in the DFT code, 4 runs (12 to 14 atoms): 139 to 194 s each on 8 vCPUs (AMD EPYC).", "rev-vdW-DF2 relaxation of whole layers from a shifted start, with no symmetry, in the DFT code, 4 runs (12 to 14 atoms): 51 to 82 s each on 8 vCPUs (AMD EPYC).", "RPBE relaxation of a bulk metal in the DFT code, 2 runs (1 atoms): 9 to 12 s each on 8 vCPUs (AMD EPYC).", "RPBE relaxation of a clean slab (11 atoms): 29 s on 16 vCPUs (AMD EPYC).", "RPBE relaxation of whole layers, with the search for lower states, in the DFT code, 4 runs (12 to 14 atoms): 174 to 227 s each on 8 vCPUs (AMD EPYC).", "RPBE relaxation of whole layers from a shifted start, with no symmetry, in the DFT code, 4 runs (12 to 14 atoms): 82 to 143 s each on 8 vCPUs (AMD EPYC).", "r²SCAN+rVV10 single point of a clean slab, with the search for lower states, in the DFT code (11 atoms): 228 s on 16 vCPUs (AMD EPYC).", "r²SCAN+rVV10 states of a free atom in the DFT code (1 atoms): 242 s on 8 vCPUs (AMD EPYC).", "PBEsol single point of a clean slab, with the search for lower states, in the DFT code (11 atoms): 67 s on 16 vCPUs (AMD EPYC).", "PBEsol states of a free atom in the DFT code (1 atoms): 30 s on 8 vCPUs (AMD EPYC).", "rev-vdW-DF2 single point of a clean slab, with the search for lower states, in the DFT code (11 atoms): 74 s on 16 vCPUs (AMD EPYC).", "rev-vdW-DF2 states of a free atom in the DFT code (1 atoms): 164 s on 8 vCPUs (AMD EPYC).", "RPBE single point of a clean slab, with the search for lower states, in the DFT code (11 atoms): 130 s on 16 vCPUs (AMD EPYC).", "RPBE states of a free atom in the DFT code (1 atoms): 49 s on 8 vCPUs (AMD EPYC)."]}